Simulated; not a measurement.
{"material": "P-3m1 Er₂O₂Se(0001) on Fm-3m Cs₂TeCl₆(111)", "family": "junctions of semiconductors and insulators", "design": {"substrate": "Cs2TeCl6", "film": "Er2O2Se", "fit": 1}, "method": "One abrupt interface between two stoichiometric slabs in vacuum, at 0 K, with the film strained to the substrate. Indices are on the axes of each space group's standard setting. Each crystal was relaxed beforehand in r²SCAN+rVV10 in VASP. The learned potential PET-MAD ranked its faces and endings, and with D3 chose the arrangement, and but for magnetic metals and some other magnets set the film's thinning and inner displacements and each slab's far face, which DFT holds as they are. r²SCAN+rVV10 in our DFT code (PAW, 480 eV, dipole correction) relaxed up to 6 Å on each side of the interface, and the same atoms of each slab alone, for up to three pairs of endings. The values are those of the pair with the highest work of separation less the cost of its two cuts, which is the potential's less what the bare slabs gain in DFT. Band edges are those of the unstrained bulk crystals in HSE06, plus any spin–orbit shift from r²SCAN in VASP, lined up by the atoms' potentials in each slab's middle, and followed to the interface along any field there.", "check_against_measurements": {"summary": "The valence offsets were compared with published measurements on 103 pairs, whatever face was measured, and the conduction offsets on 40, many of them derived from measured gaps. They were 0.91 and 0.93 eV off (root mean square). Half of the valence offsets were within 0.38 eV, but 19 missed by over 1 eV, and the worst by 3.9 eV. Sorted afterwards, those with a face that is said to be made neutral by a partly filled plane, or with a warning of a field, did no better than predicting no change, and those with a gap of over 6 eV were about 1.2 eV off. The work and the dipole are unchecked. About a fifth of the library was added after this comparison: most of its magnets, ordered alloys and semimetals, every crystal of over 24 atoms, and those with Pr, Nd or a noble gas.", "properties": {"valence offset": {"bar": "missed, with a mean error in a change of 0.92 eV, against a bar of 0.35 and 1.76 for predicting no change", "least_change_taken_as_resolved": "0.95 eV"}, "conduction offset": {"bar": "missed, with a mean error in a change of 0.70 eV, against a bar of 0.35 and 1.42 for predicting no change", "least_change_taken_as_resolved": "0.95 eV"}}}, "known_limit": "Where our DFT code holds a lanthanide's 4f shell in the core, it uses pslibrary's PAW files with an added f projector. That projector was set by agreement with VASP, so a repeat in VASP isn't wholly independent. Our DFT code often warns that a k-mesh, which is shifted off Γ, lacks the crystal's symmetry. For 107 bulk crystals with that warning, the HSE06 gaps were within 0.1 eV of VASP's. Its effect on the slabs is untested.", "warnings": ["The 4f electrons of Er are held in the core, as for a trivalent atom, by pslibrary's PAW files with an added f projector that was set by agreement with VASP.", "Nothing tests how far the two crystals would react in time, or whether this interface could be grown. Other faces, endings or oxygen contents can give very different values."], "substrate": {"formula": "Cs2TeCl6", "space_group": "Fm-3m", "lattice_lengths_A": [10.383, 10.383, 10.383], "face": "(111)", "cells_in_the_ending": 1, "outer_planes_before_relaxing": "CsCl₃, Te at 1.5 Å, CsCl₃ at 3.0 Å", "on_the_relaxed_bare_face": "each element's outermost atom lies at a depth of 0.0 Å for Cl, 0.1 Å for Cs and 1.4 Å for Te", "hse06_gap_eV": 3.19, "r2scan_rvv10_gap_without_spin_orbit_coupling_eV": 2.78, "spin_orbit_coupling_included": true, "bare_ionisation_energy_eV": 6.44, "bare_electron_affinity_eV": 3.26}, "film": {"formula": "Er2O2Se", "space_group": "P-3m1", "lattice_lengths_A": [3.767, 3.767, 6.712], "face": "(0001)", "cells_in_the_ending": 1, "outer_planes_before_relaxing": "O, Er at 0.6 Å, Se at 2.5 Å", "on_the_relaxed_bare_face": "each element's outermost atom lies at a depth of 0.0 Å for O, 0.6 Å for Er and 2.6 Å for Se", "note": "The lattice lengths are the unstrained crystal's, and the bare levels the strained film's.", "hse06_gap_eV": 2.97, "r2scan_rvv10_gap_without_spin_orbit_coupling_eV": 2.5, "spin_orbit_coupling_included": true, "bare_ionisation_energy_eV": 4.9, "bare_electron_affinity_eV": 1.93}, "fit": "4 cells of Er₂O₂Se(0001) on 1 of Cs₂TeCl₆(111), with [1-210] along [10-1], in 46.7 Å² and 96 atoms; the film is strained by −2.6% and −2.6% in the plane and +2.0% along its normal", "values": {"valence_offset_eV": 2.51, "conduction_offset_eV": 2.29, "work_of_separation_J_per_m2": 0.41, "shortest_distance_across_A": 3.13, "interface_dipole_eV": 0.97, "alignment": "staggered (type II), with the lower conduction edge in Cs₂TeCl₆ and the higher valence edge in Er₂O₂Se"}, "standard_errors": {}, "definitions": {"valence_offset_eV": "The film's valence edge less the substrate's.", "conduction_offset_eV": "The film's conduction edge less the substrate's.", "work_of_separation_J_per_m2": "The energy to part the interface into two relaxed slabs, with the film still strained.", "shortest_distance_across_A": "The shortest distance between an atom of the substrate and one of the film.", "interface_dipole_eV": "How far joining raises the film's levels against the substrate's, from where a common vacuum level puts them."}, "search": ["the learned potential PET-MAD, with D3's dispersion, relaxed 32 placings, and has a work of separation of 0.49 J/m² for this one", "Cs₂TeCl₆ ends, before relaxing and in one cell of its face, in CsCl₃, Te at 1.5 Å, CsCl₃ at 3.0 Å", "Er₂O₂Se ends, before relaxing and in one cell of its face, in O, Er at 0.6 Å, Se at 2.5 Å", "the potential has no spin, and was given Y in place of Er"], "other_endings": [], "bonding": "shortest distance across 3.13 Å (Er–Cl, the film's atom first); contacts within 1.17 times their covalent radii and 0.7 Å of both atoms' shortest: Er–Cl 6.4 per nm² at 3.13 Å, O–Cs 6.4 per nm² at 3.40–3.41 Å, Er–Cs 2.1 per nm² at 3.50 Å", "structure": {"cell_A": [[7.342, 0.0, 0.0], [-3.671, 6.358, 0.0], [0.0, 0.0, 56.0]], "symbols": "Cs Cl Cl Cl Te Cl Cl Cl Cs Cs Cl Cl Cl Te Cl Cl Cl Cs Cs Cl Cl Cl Te Cl Cl Cl Cs Cs Cl Cl Cl Te Cl Cl Cl Cs O Er Se Er O O Er Se Er O O Er Se Er O O Er Se Er O O Er Se Er O O Er Se Er O O Er Se Er O O Er Se Er O O Er Se Er O O Er Se Er O O Er Se Er O O Er Se Er O", "substrate_atoms": 36, "positions_from_the_learned_potential_A": [[0.0, 4.24, 6.72], [5.52, 1.05, 6.65], [3.67, 4.25, 6.64], [1.82, 1.06, 6.65], [0.0, 0.0, 8.08], [-1.87, 5.32, 9.59], [0.0, 2.07, 9.59], [1.87, 5.32, 9.59], [3.68, 2.12, 9.66], [0.0, 0.0, 12.64], [1.87, 3.16, 12.67], [3.67, 0.04, 12.67], [5.47, 3.16, 12.67], [3.67, 2.12, 14.14], [5.47, 1.08, 15.61], [3.67, 4.2, 15.61], [1.87, 1.08, 15.61], [0.0, 4.24, 15.64], [3.67, 2.12, 18.64], [-1.8, 5.28, 18.66], [0.0, 2.16, 18.66], [1.8, 5.28, 18.66], [-0.0, 4.24, 20.14], [1.8, 3.2, 21.61], [0.0, 6.32, 21.61], [-1.8, 3.2, 21.61], [0.0, 0.0, 21.64], [-0.01, 4.24, 24.53], [5.57, 1.02, 24.73], [3.66, 4.32, 24.72], [1.75, 1.02, 24.72], [3.66, 6.35, 26.24], [-1.8, 5.27, 27.65], [-0.01, 2.17, 27.65], [1.78, 5.27, 27.65], [3.65, 2.13, 27.46], [3.66, 2.1, 49.36], [-0.01, 6.34, 48.73], [1.82, 1.05, 46.7], [3.66, 2.1, 44.68], [-0.01, 6.34, 44.05], [3.66, 2.1, 42.37], [-0.01, 6.34, 41.78], [1.82, 1.05, 39.79], [3.66, 2.1, 37.8], [-0.01, 6.34, 37.21], [3.66, 2.1, 35.52], [-0.01, 6.34, 34.88], [1.78, 1.02, 32.88], [3.66, 2.1, 31.04], [3.66, 0.05, 30.23], [-1.85, 5.28, 49.36], [5.49, 3.16, 48.73], [3.66, 4.23, 46.7], [-1.85, 5.28, 44.68], [5.49, 3.16, 44.05], [-1.85, 5.28, 42.37], [5.49, 3.16, 41.78], [3.66, 4.22, 39.79], [-1.85, 5.28, 37.8], [5.49, 3.16, 37.21], [-1.85, 5.28, 35.52], [5.49, 3.16, 34.88], [3.66, 4.27, 32.88], [-1.85, 5.28, 30.74], [5.44, 3.13, 30.23], [-0.01, 2.1, 49.36], [3.66, 6.34, 48.73], [5.49, 1.05, 46.7], [-0.01, 2.1, 44.68], [3.66, 6.34, 44.05], [-0.01, 2.1, 42.37], [3.66, 6.34, 41.78], [5.49, 1.05, 39.79], [-0.01, 2.1, 37.8], [3.66, 6.34, 37.21], [-0.01, 2.1, 35.52], [3.66, 6.34, 34.9], [5.53, 1.02, 32.88], [-0.01, 2.11, 30.74], [3.66, 6.34, 30.24], [1.82, 5.28, 49.36], [1.82, 3.16, 48.73], [-0.02, 4.23, 46.7], [1.82, 5.28, 44.68], [1.82, 3.16, 44.05], [1.82, 5.28, 42.37], [1.82, 3.16, 41.78], [-0.01, 4.22, 39.79], [1.82, 5.28, 37.8], [1.82, 3.16, 37.21], [1.82, 5.28, 35.52], [1.82, 3.16, 34.88], [-0.01, 4.23, 32.82], [1.82, 5.28, 30.74], [1.88, 3.13, 30.23]], "relaxed_positions_A": [[0.0, 4.24, 6.72], [5.52, 1.05, 6.65], [3.67, 4.25, 6.64], [1.82, 1.06, 6.65], [0.0, 0.0, 8.08], [-1.87, 5.32, 9.59], [0.0, 2.07, 9.59], [1.87, 5.32, 9.59], [3.68, 2.12, 9.66], [0.0, 0.0, 12.64], [1.87, 3.16, 12.67], [3.67, 0.04, 12.67], [5.47, 3.16, 12.67], [3.67, 2.12, 14.14], [5.47, 1.08, 15.61], [3.67, 4.2, 15.61], [1.87, 1.08, 15.61], [0.0, 4.24, 15.64], [3.67, 2.12, 18.64], [-1.8, 5.28, 18.66], [0.0, 2.16, 18.66], [1.8, 5.28, 18.66], [0.0, 4.24, 20.14], [1.8, 3.2, 21.61], [0.0, 6.32, 21.61], [-1.8, 3.2, 21.61], [0.0, 0.0, 21.64], [-0.01, 4.23, 24.64], [5.56, 1.02, 24.71], [3.66, 4.3, 24.7], [1.76, 1.02, 24.71], [3.66, 6.35, 26.24], [-1.82, 5.28, 27.63], [-0.01, 2.14, 27.63], [1.8, 5.28, 27.63], [3.66, 2.12, 27.51], [3.66, 2.11, 49.22], [-0.01, 6.34, 48.6], [1.82, 1.05, 46.57], [3.66, 2.1, 44.54], [-0.01, 6.35, 43.91], [3.66, 2.11, 42.23], [-0.01, 6.35, 41.64], [1.82, 1.05, 39.65], [3.66, 2.11, 37.66], [-0.01, 6.35, 37.07], [3.66, 2.11, 35.38], [-0.01, 6.34, 34.79], [1.79, 1.03, 32.82], [3.66, 2.11, 31.02], [3.66, 0.05, 30.22], [-1.85, 5.29, 49.22], [5.49, 3.17, 48.6], [3.66, 4.23, 46.57], [-1.85, 5.28, 44.54], [5.49, 3.17, 43.91], [-1.85, 5.29, 42.23], [5.49, 3.17, 41.64], [3.66, 4.23, 39.65], [-1.85, 5.29, 37.66], [5.49, 3.17, 37.07], [-1.85, 5.29, 35.38], [5.49, 3.17, 34.79], [3.66, 4.26, 32.82], [-1.85, 5.29, 30.76], [5.44, 3.14, 30.22], [-0.01, 2.11, 49.22], [3.66, 6.34, 48.6], [5.49, 1.05, 46.57], [-0.01, 2.1, 44.54], [3.66, 6.35, 43.91], [-0.01, 2.11, 42.23], [3.66, 6.35, 41.64], [5.49, 1.05, 39.65], [-0.01, 2.11, 37.66], [3.66, 6.35, 37.07], [-0.01, 2.11, 35.38], [3.66, 6.35, 34.81], [5.53, 1.03, 32.82], [-0.01, 2.11, 30.76], [3.66, 6.35, 30.24], [1.82, 5.29, 49.22], [1.82, 3.17, 48.6], [-0.01, 4.23, 46.57], [1.82, 5.28, 44.54], [1.82, 3.17, 43.91], [1.82, 5.29, 42.23], [1.82, 3.17, 41.64], [-0.01, 4.23, 39.65], [1.82, 5.29, 37.66], [1.82, 3.17, 37.07], [1.82, 5.29, 35.38], [1.82, 3.17, 34.79], [-0.01, 4.23, 32.77], [1.82, 5.29, 30.76], [1.87, 3.14, 30.22]], "largest_force_eV_per_A": 0.018}, "notes_on_the_results": {"warnings": ["In the slab of Er₂O₂Se, the elements' potentials have shifted from the bulk's by amounts that differ by 0.27 eV, and their mean places its edges."]}, "run_times": ["structure search with the learned potential PET-MAD and D3 (96 atoms): 161 s on 16 vCPUs (AMD EPYC).", "r²SCAN+rVV10 potentials and edges of a bulk crystal in our DFT code, 2 runs (5 to 9 atoms): 4 to 7 s each on 16 vCPUs (AMD EPYC).", "HSE06 band edges of a bulk crystal in our DFT code (9 atoms): 10 s on 16 vCPUs (AMD EPYC).", "HSE06 band edges of a bulk crystal in our DFT code (5 atoms): 28 s on 16 vCPUs (AMD EPYC).", "r²SCAN+rVV10 relaxation of a slab in our DFT code, 3 runs (36 to 96 atoms): 22 to 690 s each on 16 vCPUs (AMD EPYC).", "r²SCAN+rVV10 single point of a slab in our DFT code, 3 runs (36 to 96 atoms): 35 to 177 s each on 16 vCPUs (AMD EPYC, Intel Xeon)."]}